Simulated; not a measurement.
{"material": "amorphous Si₅₈Y₃₁Al₁₁ oxide", "family": "silicate, aluminate and oxynitride glasses", "design": {"Al": 11, "Mg": 0, "Sr": 0, "La": 0, "Y": 31, "Sc": 0, "Ta": 0, "Ti": 0, "nitrogen": 0}, "nominal_atomic_percent": {"Si": 20.79, "Y": 11.11, "Al": 3.94, "O": 64.16}, "method": "One small cell of this glass, which a learned potential quenched from the melt. r²SCAN in the DFT code relaxed the atoms without spin, in a cell whose volume the potential had set, and HSE06 was run on the result. A gap lies between a cell's highest filled and lowest empty levels at Γ, so tail and defect states count. The formation energy is from the elements' crystals and O₂ and N₂ molecules, with no correction. The quench is many orders of magnitude faster than any real melt's, and the glass has no hydrogen or pores, so a deposited film may be denser or lighter. This composition may crystallise or unmix when it is really melted.", "check_against_measurements": "None of these values has been checked against measurements.", "atoms_in_the_cell": {"Al": 3, "O": 52, "Si": 17, "Y": 9}, "shows_crystalline_order": false, "formation_energy_ev_per_atom": -3.198, "r2scan_gap_ev": 4.65, "hse06_gap_ev": 5.768, "relaxation": {"converged": true, "steps": 9, "energy_change_ev": -0.148, "largest_force_left_ev_per_angstrom": 0.062}, "structure_from_the_learned_potential": {"cubic_cell_side_angstrom": 10.406, "positions_angstrom": {"Al": [[0.875, 9.122, 4.842], [0.824, 1.638, 0.6], [4.11, 5.475, 3.973]], "O": [[5.827, 0.867, 4.269], [10.285, 1.839, 2.065], [7.111, 5.46, 8.226], [7.621, 9.252, 3.915], [1.841, 9.1, 6.246], [6.761, 1.284, 1.871], [0.6, 7.724, 0.714], [3.837, 10.19, 3.255], [0.066, 1.946, 9.474], [9.464, 6.712, 8.507], [8.298, 1.955, 7.88], [8.412, 6.422, 5.599], [7.687, 3.993, 2.098], [2.411, 4.768, 8.769], [9.429, 4.234, 8.836], [4.593, 4.98, 7.383], [0.302, 5.238, 4.735], [3.665, 1.181, 5.798], [8.306, 4.073, 4.763], [3.775, 8.186, 0.761], [2.379, 2.305, 0.824], [4.694, 9.21, 5.46], [1.051, 10.248, 0.46], [3.817, 6.637, 5.237], [8.065, 2.651, 10.338], [2.513, 4.687, 3.694], [7.295, 8.667, 1.071], [1.363, 8.014, 3.575], [4.85, 5.709, 0.133], [7.638, 0.045, 6.326], [5.405, 4.386, 4.293], [10.28, 4.873, 1.111], [9.008, 1.177, 4.299], [4.416, 6.538, 2.647], [3.547, 2.644, 8.011], [2.488, 5.785, 0.967], [6.019, 7.253, 6.564], [6.991, 8.317, 8.86], [1.362, 8.544, 8.803], [6.645, 2.675, 6.067], [9.652, 9.203, 5.518], [7.045, 0.322, 9.886], [0.968, 0.136, 3.765], [2.22, 4.069, 6.222], [0.825, 2.671, 4.458], [9.273, 9.284, 9.637], [3.144, 0.052, 8.138], [5.605, 0.956, 7.669], [3.725, 7.949, 7.575], [9.051, 6.021, 2.958], [5.436, 2.454, 10.304], [8.124, 5.83, 0.231]], "Si": [[4.027, 1.206, 7.403], [3.918, 6.608, 1.132], [2.466, 9.056, 7.696], [4.545, 7.754, 6.085], [8.45, 10.152, 4.912], [6.783, 1.719, 0.311], [8.461, 5.551, 9.064], [1.487, 4.081, 4.806], [7.649, 9.233, 10.04], [4.435, 0.23, 4.711], [7.024, 1.443, 7.002], [0.091, 1.495, 3.597], [9.069, 5.44, 4.532], [9.089, 2.627, 9.109], [3.208, 4.182, 7.482], [0.395, 8.973, 10.09], [8.703, 5.06, 1.571]], "Y": [[0.835, 5.865, 9.725], [8.241, 8.017, 7.029], [6.13, 9.692, 2.513], [3.694, 3.597, 10.385], [5.388, 6.786, 8.762], [2.278, 9.335, 2.076], [6.869, 2.76, 3.668], [6.542, 4.884, 6.119], [0.997, 6.159, 2.597]]}}, "structure_relaxed_by_dft": {"cubic_cell_side_angstrom": 10.406, "positions_angstrom": {"Al": [[0.936, 9.18, 4.804], [0.829, 1.591, 0.592], [4.089, 5.506, 3.975]], "O": [[5.918, 0.84, 4.31], [10.296, 1.845, 2.052], [7.059, 5.436, 8.253], [7.705, 9.195, 3.996], [1.929, 9.111, 6.194], [6.815, 1.245, 1.911], [0.521, 7.637, 0.601], [3.933, 10.18, 3.265], [0.118, 2.016, 9.471], [9.429, 6.692, 8.466], [8.291, 1.965, 7.924], [8.384, 6.461, 5.596], [7.607, 4.05, 2.108], [2.389, 4.685, 8.804], [9.387, 4.245, 8.867], [4.548, 4.995, 7.365], [0.281, 5.328, 4.73], [3.709, 1.176, 5.778], [8.295, 4.113, 4.746], [3.643, 8.125, 0.72], [2.444, 2.099, 0.854], [4.766, 9.223, 5.489], [0.953, 10.19, 0.465], [3.794, 6.704, 5.204], [8.121, 2.61, 0.008], [2.474, 4.743, 3.701], [7.335, 8.652, 1.058], [1.407, 8.108, 3.488], [4.752, 5.677, 0.094], [7.696, 0.058, 6.351], [5.376, 4.408, 4.309], [10.233, 4.812, 1.168], [9.036, 1.174, 4.293], [4.369, 6.502, 2.598], [3.578, 2.634, 7.988], [2.409, 5.704, 0.979], [6.006, 7.233, 6.57], [6.959, 8.322, 8.848], [1.341, 8.602, 8.745], [6.666, 2.677, 6.075], [9.731, 9.233, 5.544], [7.06, 0.32, 9.893], [1.046, 0.225, 3.788], [2.172, 4.098, 6.239], [0.763, 2.762, 4.429], [9.247, 9.264, 9.539], [3.17, 0.058, 8.134], [5.63, 0.94, 7.66], [3.722, 7.945, 7.584], [9.027, 6.065, 2.954], [5.48, 2.439, 10.37], [8.128, 5.855, 0.228]], "Si": [[4.057, 1.196, 7.381], [3.827, 6.557, 1.1], [2.479, 9.07, 7.674], [4.548, 7.763, 6.093], [8.512, 10.165, 4.94], [6.827, 1.693, 0.356], [8.414, 5.567, 9.06], [1.451, 4.15, 4.81], [7.643, 9.223, 10.025], [4.512, 0.228, 4.718], [7.048, 1.451, 7.01], [0.104, 1.532, 3.586], [9.039, 5.485, 4.519], [9.097, 2.629, 9.151], [3.184, 4.171, 7.494], [0.35, 8.928, 10.044], [8.656, 5.079, 1.585]], "Y": [[0.768, 5.727, 9.762], [8.232, 8.042, 7.036], [6.236, 9.657, 2.576], [3.698, 3.496, 10.405], [5.363, 6.773, 8.778], [2.368, 9.45, 2.028], [6.869, 2.774, 3.68], [6.528, 4.879, 6.119], [0.955, 6.217, 2.585]]}}, "run_times": ["a learned potential's quench at 7 K/ps in LAMMPS, 4 melts to a run, 4 runs (399 atoms): 3,624 to 4,069 s each on 4 vCPUs (AMD EPYC).", "a learned potential's quench of 6 small cells in LAMMPS (81 atoms): 342 s on 4 vCPUs (AMD EPYC).", "r²SCAN relaxation, 6 runs (78 to 81 atoms): 40 to 54 s each on 16 vCPUs (Intel Xeon).", "r²SCAN single point, 6 runs (78 to 81 atoms): 8 to 14 s each on 16 vCPUs (Intel Xeon).", "HSE06 single point, 6 runs (78 to 81 atoms): 18 to 33 s each on 16 vCPUs (Intel Xeon)."]}